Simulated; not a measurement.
{"material": "Pm-3m ZrRu(111) on P6₃/mmc MoTe₂(0001)", "family": "metals on semiconductors and insulators", "design": {"substrate": "MoTe2", "film": "ZrRu", "fit": 1}, "method": "One abrupt interface between two stoichiometric slabs in vacuum, at 0 K, with the film strained to the substrate. Indices are on the axes of each space group's standard setting. Each crystal was relaxed beforehand in r²SCAN+rVV10 in VASP. The learned potential PET-MAD ranked its faces and endings, and with D3 chose the arrangement, and but for magnetic metals and some other magnets set the film's thinning and inner displacements and each slab's far face, which DFT holds as they are. r²SCAN+rVV10 in our DFT code (PAW, 480 eV, dipole correction) relaxed up to 6 Å on each side of the interface, and the same atoms of each slab alone, for up to three pairs of endings. The values are those of the pair with the highest work of separation less the cost of its two cuts, which is the potential's less what the bare slabs gain in DFT. Band edges are those of the unstrained bulk crystals in HSE06, plus any spin–orbit shift from r²SCAN in VASP, lined up by the atoms' potentials in each slab's middle, and followed to the interface along any field there.", "check_against_measurements": {"summary": "The barriers were compared with published measurements on 249 pairs, whatever face was measured and with a pair's two barriers related by its measured gap, and were 0.45 eV off for electrons and 0.53 for holes (root mean square), with the largest misses on wide gaps. Their differences between two substrates under one metal beat predicting none, though for electrons only narrowly without the gaps of over 5 eV, but those between two metals on one substrate didn't: they were 0.44 eV off against 0.38, though 70% of those measured at 0.2 eV or more had the right sign. The works were compared with those of 62 pairs, mostly from liquid drops on ceramics or glass and then raised by 28% (the median by which the solid metals' calculated surface energies exceed their liquids' measured surface tensions), and were 0.76 J/m² too high on average, most of all on nitrides, SiC and diamond, and their differences were worse than predicting none (1.04 against 0.54 J/m²). The dipole is unchecked. Where two metals' barriers were calculated to differ by 0.65 eV or more, the measured difference was typically a third of that, so a ranking of metals is the calculation's, and may not hold in real contacts. The 25 electron barriers that were calculated at 0.6 eV or less, with 1.5 eV or more for holes, were 0.5 eV too low on average. About a fifth of the library was added after this comparison: most of its magnets, ordered alloys and semimetals, every crystal of over 24 atoms, and those with Pr, Nd or a noble gas. Eleven electron barriers with those metals, seven of them Cr's, were then 0.77 eV off, or 0.43 without Cr on BN, which was 2.2 eV too low. Three more were stopped unfinished.", "properties": {"electron barrier": {"bar": "missed, with an error in a change of substrate of 0.63 eV, against a bar of 0.40 and 1.31 for predicting no change", "least_change_taken_as_resolved": "0.65 eV"}, "hole barrier": {"bar": "missed, with an error in a change of substrate of 0.80 eV, against a bar of 0.40 and 1.71 for predicting no change", "least_change_taken_as_resolved": "0.8 eV"}}, "failed": {"a barrier's change between two metals on one substrate": "an error of 0.44 eV, against a bar of 0.40 and 0.38 for predicting no change", "work of separation": "an error in a change of 1.04 J/m², against a bar of 0.45 and 0.54 for predicting no change"}}, "known_limit": "Against measurements of liquid metals on crystals with a gap, this method's works of separation did worse than predicting no change. They are those of ideal, clean faces, and can be many times the measured ones, above all on diamond, SiC and nitrides.", "warnings": ["Nothing tests how far the two crystals would react in time, or whether this interface could be grown. Other faces, endings or oxygen contents can give very different values."], "substrate": {"formula": "MoTe2", "space_group": "P6_3/mmc", "lattice_lengths_A": [3.546, 3.546, 14.239], "face": "(0001)", "cells_in_the_ending": 1, "outer_planes_before_relaxing": "Te, Mo at 1.8 Å", "on_the_relaxed_bare_face": "each element's outermost atom lies at a depth of 0.0 Å for Te and 1.8 Å for Mo", "hse06_gap_eV": 1.21, "r2scan_rvv10_gap_without_spin_orbit_coupling_eV": 0.9, "spin_orbit_coupling_included": true, "bare_ionisation_energy_eV": 5.14, "bare_electron_affinity_eV": 3.93}, "film": {"formula": "ZrRu", "space_group": "Pm-3m", "lattice_lengths_A": [3.254, 3.254, 3.254], "face": "(111)", "cells_in_the_ending": 1, "outer_planes_before_relaxing": "Ru, Zr at 0.9 Å, Ru at 1.9 Å, Zr at 2.8 Å", "on_the_relaxed_bare_face": "each element's outermost atom lies at a depth of 0.0 Å for Ru and 0.6 Å for Zr", "note": "The lattice lengths are the unstrained crystal's, and the bare levels the strained film's.", "bare_work_function_eV": 4.13}, "fit": "4 cells of ZrRu(111) on 7 of MoTe₂(0001), with [01-1] along [5-4-10], in 76.2 Å² and 140 atoms; the film is strained by +1.9% and +1.9% in the plane and −1.9% along its normal", "values": {"electron_barrier_eV": 0.36, "hole_barrier_eV": 0.85, "work_of_separation_J_per_m2": 1.7, "shortest_distance_across_A": 2.6, "interface_dipole_eV": -0.15}, "standard_errors": {}, "definitions": {"electron_barrier_eV": "The substrate's conduction edge less the Fermi level.", "hole_barrier_eV": "The Fermi level less the substrate's valence edge.", "work_of_separation_J_per_m2": "The energy to part the interface into two relaxed slabs, with the film still strained.", "shortest_distance_across_A": "The shortest distance between an atom of the substrate and one of the film.", "interface_dipole_eV": "How far joining raises the film's levels against the substrate's, from where a common vacuum level puts them."}, "search": ["the learned potential PET-MAD, with D3's dispersion, relaxed 32 placings of 2 pairs of endings, and has a work of separation of 1.81 J/m² for this one", "MoTe₂ ends, before relaxing and in one cell of its face, in Te, Mo at 1.8 Å", "ZrRu ends, before relaxing and in one cell of its face, in Ru, Zr at 0.9 Å, Ru at 1.9 Å, Zr at 2.8 Å"], "other_endings": ["in the same DFT with ZrRu ending in Zr, Ru at 0.9 Å, Zr at 1.9 Å, Ru at 2.8 Å, which ranks 0.76 J/m² behind: electron barrier 0.28 eV, hole barrier 0.93 eV, dipole −1.07 eV and work of separation 0.93 J/m², with a bare work function of 3.14 eV for ZrRu and Zr–Te nearest across (its joined cell's furthest atom, of Te, moved 0.24 Å)"], "bonding": "shortest distance across 2.60 Å (Ru–Te, the film's atom first); contacts within 1.17 times their covalent radii and 0.7 Å of both atoms' shortest: Ru–Te 11.8 per nm² at 2.60–2.96 Å, Zr–Te 9.2 per nm² at 2.90–3.30 Å", "structure": {"cell_A": [[-1.773, 9.212, 0.0], [-7.092, -6.142, 0.0], [0.0, 0.0, 51.84]], "symbols": "Te Mo Te Te Mo Te Te Mo Te Te Mo Te Te Mo Te Te Mo Te Te Mo Te Te Mo Te Te Mo Te Te Mo Te Te Mo Te Te Mo Te Te Mo Te Te Mo Te Te Mo Te Te Mo Te Te Mo Te Te Mo Te Te Mo Te Te Mo Te Te Mo Te Te Mo Te Te Mo Te Te Mo Te Te Mo Te Te Mo Te Te Mo Te Te Mo Te Zr Ru Zr Ru Zr Ru Zr Ru Zr Ru Zr Ru Zr Ru Zr Ru Zr Ru Zr Ru Zr Ru Zr Ru Zr Ru Zr Ru Zr Ru Zr Ru Zr Ru Zr Ru Zr Ru Zr Ru Zr Ru Zr Ru Zr Ru Zr Ru Zr Ru Zr Ru Zr Ru Zr Ru", "substrate_atoms": 84, "positions_from_the_learned_potential_A": [[-3.55, -2.05, 6.65], [-5.33, -1.02, 8.44], [-3.55, -2.05, 10.23], [-5.32, -1.02, 13.71], [-3.55, -2.05, 15.51], [-5.32, -1.02, 17.3], [-3.55, -2.05, 20.83], [-5.32, -1.02, 22.63], [-3.55, -2.05, 24.42], [-5.23, -1.05, 27.91], [-3.53, -2.02, 29.78], [-5.4, -0.95, 31.71], [-5.32, 1.02, 6.65], [-7.1, 2.05, 8.44], [-5.32, 1.02, 10.23], [-7.09, 2.05, 13.71], [-5.32, 1.02, 15.51], [-7.09, 2.05, 17.3], [-5.32, 1.02, 20.83], [-7.09, 2.05, 22.63], [-5.32, 1.02, 24.42], [-7.07, 2.06, 27.92], [-5.27, 0.96, 29.68], [-7.07, 2.06, 31.39], [-1.78, 1.02, 6.65], [-3.55, 2.05, 8.44], [-1.78, 1.02, 10.23], [-3.55, 2.05, 13.71], [-1.77, 1.02, 15.51], [-3.55, 2.05, 17.3], [-1.77, 1.02, 20.83], [-3.55, 2.05, 22.63], [-1.77, 1.02, 24.42], [-3.54, 2.09, 27.9], [-1.79, 0.97, 29.68], [-3.54, 2.07, 31.38], [-3.55, 4.09, 6.65], [-5.33, 5.12, 8.44], [-3.55, 4.09, 10.23], [-5.32, 5.12, 13.71], [-3.55, 4.09, 15.51], [-5.32, 5.12, 17.3], [-3.55, 4.09, 20.83], [-5.32, 5.12, 22.63], [-3.55, 4.09, 24.42], [-5.3, 5.22, 27.91], [-3.6, 4.17, 29.68], [-5.31, 5.03, 31.72], [-7.1, 4.09, 6.65], [-7.1, -4.09, 8.44], [-7.1, 4.09, 10.23], [-7.09, -4.09, 13.71], [-7.09, 4.09, 15.51], [-7.09, -4.09, 17.3], [-7.09, 4.09, 20.83], [-7.09, -4.09, 22.63], [-7.09, 4.09, 24.42], [-7.09, -4.1, 27.91], [-7.02, 4.17, 29.68], [-7.07, -4.08, 31.38], [-7.1, -2.05, 6.65], [-1.78, 5.12, 8.44], [-7.1, -2.05, 10.23], [-1.77, 5.12, 13.71], [-7.09, -2.05, 15.51], [-1.77, 5.12, 17.3], [-7.09, -2.05, 20.83], [-1.77, 5.12, 22.63], [-7.09, -2.05, 24.42], [-1.74, 5.14, 27.91], [-7.0, -2.01, 29.67], [-1.76, 5.14, 31.37], [-1.78, 7.17, 6.65], [-1.78, -1.02, 8.44], [-1.78, 7.16, 10.23], [-1.77, -1.02, 13.71], [-1.77, 7.17, 15.51], [-1.77, -1.02, 17.3], [-1.77, 7.17, 20.83], [-1.77, -1.02, 22.63], [-1.77, 7.17, 24.42], [-1.83, -1.04, 27.91], [-1.84, 7.22, 29.68], [-1.65, -0.95, 31.73], [-2.66, 0.55, 45.19], [-7.09, -5.08, 44.27], [-2.66, 7.72, 43.54], [-2.66, 0.55, 42.59], [-7.09, -5.08, 41.65], [-2.66, 7.72, 40.73], [-2.66, 0.55, 39.79], [-7.09, -5.08, 38.87], [-2.67, 7.7, 37.92], [-2.66, 0.55, 37.01], [-7.13, -5.09, 36.12], [-2.67, 7.67, 35.24], [-2.73, 0.62, 34.2], [-0.19, 0.81, 33.61], [-7.09, 2.09, 45.19], [-4.43, 2.6, 44.27], [-5.32, 0.04, 43.54], [-7.09, 2.09, 42.59], [-4.43, 2.6, 41.65], [-5.32, 0.04, 40.73], [-7.09, 2.09, 39.79], [-4.43, 2.6, 38.87], [-5.29, 0.04, 37.92], [-7.09, 2.08, 37.03], [-4.43, 2.64, 36.12], [-5.28, 0.05, 35.24], [-7.09, 2.08, 34.29], [-4.54, 2.88, 33.61], [-3.54, 5.16, 45.19], [-7.97, -0.48, 44.27], [-1.77, 3.11, 43.54], [-3.54, 5.16, 42.59], [-7.98, -0.47, 41.65], [-1.77, 3.11, 40.73], [-3.54, 5.16, 39.79], [-7.98, -0.47, 38.87], [-1.77, 3.11, 37.94], [-3.55, 5.15, 37.01], [-7.94, -0.5, 36.12], [-1.77, 3.11, 35.24], [-3.44, 5.17, 34.2], [-7.67, -0.52, 33.6], [-6.2, -2.52, 45.19], [-3.54, -2.01, 44.27], [-6.2, 4.65, 43.54], [-6.2, -2.52, 42.59], [-3.54, -2.01, 41.65], [-6.2, 4.65, 40.73], [-6.2, -2.52, 39.79], [-3.54, -2.01, 38.87], [-6.21, 4.67, 37.92], [-6.21, -2.52, 37.01], [-3.54, -2.01, 36.02], [-6.23, 4.67, 35.24], [-6.23, -2.62, 34.2], [-3.53, -2.02, 33.34]], "relaxed_positions_A": [[-3.55, -2.05, 6.65], [-5.33, -1.02, 8.44], [-3.55, -2.05, 10.23], [-5.32, -1.02, 13.71], [-3.55, -2.05, 15.51], [-5.32, -1.02, 17.3], [-3.55, -2.05, 20.83], [-5.32, -1.02, 22.63], [-3.55, -2.05, 24.42], [-5.26, -1.05, 27.91], [-3.54, -2.04, 29.79], [-5.44, -0.96, 31.67], [-5.32, 1.02, 6.65], [-7.1, 2.05, 8.44], [-5.32, 1.02, 10.23], [-7.09, 2.05, 13.71], [-5.32, 1.02, 15.51], [-7.09, 2.05, 17.3], [-5.32, 1.02, 20.83], [-7.09, 2.05, 22.63], [-5.32, 1.02, 24.42], [-7.1, 2.06, 27.89], [-5.33, 0.97, 29.67], [-7.09, 2.06, 31.41], [-1.78, 1.02, 6.65], [-3.55, 2.05, 8.44], [-1.78, 1.02, 10.23], [-3.55, 2.05, 13.71], [-1.77, 1.02, 15.51], [-3.55, 2.05, 17.3], [-1.77, 1.02, 20.83], [-3.55, 2.05, 22.63], [-1.77, 1.02, 24.42], [-3.56, 2.06, 27.89], [-1.77, 0.97, 29.66], [-3.54, 2.03, 31.37], [-3.55, 4.09, 6.65], [-5.33, 5.12, 8.44], [-3.55, 4.09, 10.23], [-5.32, 5.12, 13.71], [-3.55, 4.09, 15.51], [-5.32, 5.12, 17.3], [-3.55, 4.09, 20.83], [-5.32, 5.12, 22.63], [-3.55, 4.09, 24.42], [-5.32, 5.2, 27.9], [-3.61, 4.15, 29.66], [-5.32, 4.99, 31.7], [-7.1, 4.09, 6.65], [-7.1, -4.09, 8.44], [-7.1, 4.09, 10.23], [-7.09, -4.09, 13.71], [-7.09, 4.09, 15.51], [-7.09, -4.09, 17.3], [-7.09, 4.09, 20.83], [-7.09, -4.09, 22.63], [-7.09, 4.09, 24.42], [-7.08, -4.09, 27.88], [-7.03, 4.13, 29.67], [-7.06, -4.06, 31.38], [-7.1, -2.05, 6.65], [-1.78, 5.12, 8.44], [-7.1, -2.05, 10.23], [-1.77, 5.12, 13.71], [-7.09, -2.05, 15.51], [-1.77, 5.12, 17.3], [-7.09, -2.05, 20.83], [-1.77, 5.12, 22.63], [-7.09, -2.05, 24.42], [-1.78, 5.14, 27.89], [-7.05, -2.01, 29.66], [-1.81, 5.15, 31.38], [-1.78, 7.17, 6.65], [-1.78, -1.02, 8.44], [-1.78, 7.16, 10.23], [-1.77, -1.02, 13.71], [-1.77, 7.17, 15.51], [-1.77, -1.02, 17.3], [-1.77, 7.17, 20.83], [-1.77, -1.02, 22.63], [-1.77, 7.17, 24.42], [-1.84, -1.04, 27.89], [-1.84, 7.23, 29.67], [-1.66, -0.94, 31.69], [-2.64, 0.54, 45.22], [-7.07, -5.09, 44.29], [-2.64, 7.7, 43.57], [-2.64, 0.54, 42.62], [-7.08, -5.09, 41.68], [-2.64, 7.7, 40.75], [-2.65, 0.54, 39.82], [-7.08, -5.09, 38.89], [-2.66, 7.69, 37.95], [-2.65, 0.54, 37.05], [-7.1, -5.1, 36.15], [-2.66, 7.67, 35.27], [-2.72, 0.6, 34.23], [-0.2, 0.77, 33.62], [-7.08, 2.08, 45.22], [-4.41, 2.58, 44.29], [-5.3, 0.03, 43.57], [-7.08, 2.07, 42.62], [-4.42, 2.59, 41.68], [-5.3, 0.03, 40.75], [-7.08, 2.07, 39.82], [-4.42, 2.59, 38.89], [-5.29, 0.02, 37.95], [-7.08, 2.08, 37.08], [-4.42, 2.61, 36.15], [-5.27, 0.02, 35.28], [-7.06, 2.08, 34.31], [-4.55, 2.9, 33.62], [-3.53, 5.15, 45.22], [-7.96, -0.49, 44.29], [-1.76, 3.1, 43.57], [-3.53, 5.14, 42.62], [-7.96, -0.48, 41.68], [-1.76, 3.1, 40.75], [-3.53, 5.15, 39.82], [-7.96, -0.48, 38.89], [-1.76, 3.1, 37.97], [-3.53, 5.15, 37.05], [-7.94, -0.5, 36.15], [-1.76, 3.1, 35.3], [-3.45, 5.18, 34.23], [-7.62, -0.51, 33.61], [-6.19, -2.53, 45.22], [-3.53, -2.02, 44.29], [-6.19, 4.63, 43.57], [-6.19, -2.53, 42.62], [-3.53, -2.02, 41.68], [-6.19, 4.63, 40.75], [-6.19, -2.53, 39.82], [-3.53, -2.02, 38.89], [-6.2, 4.65, 37.95], [-6.19, -2.54, 37.05], [-3.53, -2.02, 36.07], [-6.2, 4.67, 35.28], [-6.22, -2.62, 34.23], [-3.54, -2.03, 33.32]], "largest_force_eV_per_A": 0.017}, "run_times": ["structure search with the learned potential PET-MAD and D3 (140 atoms): 132 s on 16 vCPUs (Intel Xeon).", "r²SCAN+rVV10 potentials and edges of a bulk crystal in our DFT code (6 atoms): 4 s on 16 vCPUs (AMD EPYC).", "HSE06 band edges of a bulk crystal in our DFT code (6 atoms): 31 s on 16 vCPUs (Intel Xeon).", "r²SCAN+rVV10 relaxation of a slab in our DFT code, 5 runs (56 to 140 atoms): 34 to 806 s each on 16 vCPUs (AMD EPYC, Intel Xeon).", "r²SCAN+rVV10 single point of a slab in our DFT code, 2 runs (140 atoms): 227 to 366 s each on 60 vCPUs (AMD EPYC).", "r²SCAN+rVV10 single point of a slab in our DFT code, 3 runs (56 to 84 atoms): 58 to 131 s each on 16 vCPUs (AMD EPYC, Intel Xeon)."]}